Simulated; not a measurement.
{"formula": "Mn4Ni4GeSi3", "space_group": "Pm", "property": "magnetic ground state among collinear orders", "method": {"name": "r²SCAN", "program": "dft", "known_error": "On metals of V to Ni other than oxides and halides in our tests, it told rightly whether a magnet has a net moment or is an antiferromagnet in 82 of 96, made strong magnets' net moments 14% too large on average, and gave moments to 13 of 22 that have no magnetic order. Its competing phases and elements may have used any of our builds. Put on one zero, their energies agreed within 0.13 meV per atom in nine of ten, but about one magnetic run in fifty ended in another state."}, "notes": ["The moments are spins alone, and a site's is that within a sphere whose radius is about 0.4 of its atom's shortest bond.", "A label such as Mn1 counts that element's sites, in the structure's order.", "Moments that are too large can reverse the polarisation's sign, as they do in iron.", "In our tests r²SCAN made most magnetic metals' net moments too large, a few by over half. A weak moment can be several times too large, and even a large one may not be real.", "r²SCAN's large moments on Mn made several metals' volumes over 5% too large in our tests."], "caution": "Some of these results are doubtful; see the notes after them.", "values": {"magnetic_order": "ferromagnetic", "kind_of_order_is_decided_in_this_method": true, "net_moment_μB_per_formula_unit": 12.37, "magnetisation_T": 0.98, "site_moments_μB": {"Mn1": 3.25, "Mn2": 3.19, "Mn3": 3.24, "Mn4": 3.24, "Ni1": 0.08, "Ni2": 0.06, "Ni3": 0.08, "Ni4": 0.04, "Ge": -0.11, "Si1": -0.12, "Si2": -0.12, "Si3": -0.11}, "spin_polarisation_at_fermi_level_percent": -24, "list_of_orders": [{"order": "parallel spins", "energy_meV_per_magnetic_atom": 0}, {"order": "spins opposed in none of the Mn2–Mn4 pairs at 2.96 Å, none of the Mn1–Mn3 pairs at 3.03 Å, all of the Mn3–Mn4 pairs at 3.11 Å and none of the Mn1–Mn2 pairs at 3.19 Å", "energy_meV_per_magnetic_atom": 52}, {"order": "spins opposed in none of the Mn2–Mn4 pairs at 2.96 Å, none of the Mn1–Mn3 pairs at 3.03 Å, none of the Mn3–Mn4 pairs at 3.11 Å and all of the Mn1–Mn2 pairs at 3.19 Å", "energy_meV_per_magnetic_atom": 53}, {"order": "spins opposed in all of the Mn2–Mn4 pairs at 2.96 Å, none of the Mn1–Mn3 pairs at 3.03 Å, none of the Mn3–Mn4 pairs at 3.11 Å and none of the Mn1–Mn2 pairs at 3.19 Å", "energy_meV_per_magnetic_atom": 104}]}, "structure": {"cell": {"a": 5.989, "b": 3.556, "c": 6.903, "beta": 90.27}, "sites": [["Mn", "1a", 0, 0, 0], ["Mn", "1a", 0.4963, 0, 0.1529], ["Mn", "1b", 0.064, 0.5, 0.6497], ["Mn", "1b", 0.5504, 0.5, 0.4909], ["Ni", "1a", 0.3778, 0, 0.764], ["Ni", "1a", 0.888, 0, 0.3774], ["Ni", "1b", 0.1674, 0.5, 0.2625], ["Ni", "1b", 0.6619, 0.5, 0.8913], ["Ge", "1a", 0.7659, 0, 0.6938], ["Si", "1a", 0.2627, 0, 0.4505], ["Si", "1b", 0.2888, 0.5, 0.9538], ["Si", "1b", 0.7885, 0.5, 0.1959]], "relaxed_in": "r²SCAN", "starting_structure": "a guess, made by putting other elements into another crystal's structure, and relaxing or resizing it with learned potentials"}, "ground_state": {"method": "r²SCAN", "program": "dft", "energy_above_hull_meV_per_atom": 6}, "notes_on_the_results": {"notes": ["By their coarse meshes of k-points, the list's energies can be several meV off.", "The polarisation is averaged over about 0.1 eV, and is negative since it favours the minority spin.", "This is the lowest state found from 34 collinear starts. The list's distances and energies, per Mn, are from rougher runs with fewer k-points, on the structure relaxed from parallel spins. With the two compared states relaxed and with the full k-points, the best other state lies 49 meV per Mn higher. The list leaves out further states, from +93 up."]}}